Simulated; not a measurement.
{"series": "Paramagnetic pairs with B on a site of C in 4H-SiC, at the charge -2", "what_changes": "its partner (a small v is a vacancy)", "about": "These values are gathered from the members' own records, and the series may have further members that aren't given here. A pair of members is compared in the methods that have both. The methods disagree on it if two put it in opposite orders, each by more than any stated margin, and it's otherwise too close to tell if one is within that margin. Signs are counted likewise. A percentage is null where the mean size is within the margin. Agreement between methods doesn't show that they're right.", "quantities": [{"quantity": "the principal hyperfine coupling of ¹³C, for the shell and along the axis where it's largest in HSE06, in MHz", "methods_and_checks": ["These are calculated by DFT in VASP, in HSE06, a dielectric-dependent PBE0, r²SCAN and PBEsol, all at HSE06's static structure, with no spin–orbit coupling. Even in the hybrids, a small isotropic part can be off by tens of per cent or more for that reason, as each record's tests on radicals show. Each cell has one k-point. For the same spin density a coupling goes as 1/S. Against measured couplings, HSE06's median error in size was 7% for nuclei other than transition-metal guests' own, which passed our check, and 39% for those, which missed it: d³ and d⁵ ions were too small, and the d⁷ and d⁸ ions of Co, Ni and Cu too large."], "members": [{"member": "Be_Si, S = 1/2", "note": "on the hexagonal site of Si and the quasi-cubic site of C. In PBEsol this coupling differs between the one k-point and a mesh by 12% of the larger.", "HSE06": 24.0, "DD-PBE0": 23.3, "r²SCAN": 27.4, "PBEsol": 21.9}, {"member": "Mg_Si, S = 1/2", "note": "on the quasi-cubic site of C and the quasi-cubic site of Si", "HSE06": 36.4, "DD-PBE0": 35.6, "r²SCAN": 39.4, "PBEsol": 33.9}], "agreement": {"margin": 1.0, "all methods": {"on_each_member's_sign": {"agree": 2, "disagree": 0}, "on_each_pair's_order": {"agree": 1, "disagree": 0}}, "DD-PBE0 against HSE06": {"on_each_member's_sign": {"agree": 2, "disagree": 0}, "on_each_pair's_order": {"agree": 1, "disagree": 0}, "mean_difference": -0.75, "mean_absolute_difference_as_percent_of_the_mean_size": 2.5, "mean_absolute_difference_in_changes_between_members_as_percent_of_their_mean_size": 0.8}, "r²SCAN against HSE06": {"on_each_member's_sign": {"agree": 2, "disagree": 0}, "on_each_pair's_order": {"agree": 1, "disagree": 0}, "mean_difference": 3.2, "mean_absolute_difference_as_percent_of_the_mean_size": 10.6, "mean_absolute_difference_in_changes_between_members_as_percent_of_their_mean_size": 3.2}, "PBEsol against HSE06": {"on_each_member's_sign": {"agree": 2, "disagree": 0}, "on_each_pair's_order": {"agree": 1, "disagree": 0}, "mean_difference": -2.3, "mean_absolute_difference_as_percent_of_the_mean_size": 7.6, "mean_absolute_difference_in_changes_between_members_as_percent_of_their_mean_size": 3.2}}}, {"quantity": "the principal hyperfine coupling of ²⁹Si, for the shell and along the axis where it's largest in HSE06, in MHz", "methods_and_checks": ["These are calculated by DFT in VASP, in HSE06, a dielectric-dependent PBE0, r²SCAN and PBEsol, all at HSE06's static structure, with no spin–orbit coupling. Even in the hybrids, a small isotropic part can be off by tens of per cent or more for that reason, as each record's tests on radicals show. Each cell has one k-point. For the same spin density a coupling goes as 1/S. Against measured couplings, HSE06's median error in size was 7% for nuclei other than transition-metal guests' own, which passed our check, and 39% for those, which missed it: d³ and d⁵ ions were too small, and the d⁷ and d⁸ ions of Co, Ni and Cu too large."], "members": [{"member": "Be_Si, S = 1/2", "note": "on the hexagonal site of Si and the quasi-cubic site of C", "HSE06": 25.3, "DD-PBE0": 23.1, "r²SCAN": 24.7, "PBEsol": 18.4}, {"member": "Mg_Si, S = 1/2", "note": "on the quasi-cubic site of C and the quasi-cubic site of Si", "HSE06": 32.2, "DD-PBE0": 29.2, "r²SCAN": 32.0, "PBEsol": 22.1}], "agreement": {"margin": 1.0, "all methods": {"on_each_member's_sign": {"agree": 2, "disagree": 0}, "on_each_pair's_order": {"agree": 1, "disagree": 0}}, "DD-PBE0 against HSE06": {"on_each_member's_sign": {"agree": 2, "disagree": 0}, "on_each_pair's_order": {"agree": 1, "disagree": 0}, "mean_difference": -2.6, "mean_absolute_difference_as_percent_of_the_mean_size": 9.0, "mean_absolute_difference_in_changes_between_members_as_percent_of_their_mean_size": 11.6}, "r²SCAN against HSE06": {"on_each_member's_sign": {"agree": 2, "disagree": 0}, "on_each_pair's_order": {"agree": 1, "disagree": 0}, "mean_difference": -0.4, "mean_absolute_difference_as_percent_of_the_mean_size": 1.4, "mean_absolute_difference_in_changes_between_members_as_percent_of_their_mean_size": 5.8}, "PBEsol against HSE06": {"on_each_member's_sign": {"agree": 2, "disagree": 0}, "on_each_pair's_order": {"agree": 1, "disagree": 0}, "mean_difference": -8.5, "mean_absolute_difference_as_percent_of_the_mean_size": 29.6, "mean_absolute_difference_in_changes_between_members_as_percent_of_their_mean_size": 46.4}}}]}